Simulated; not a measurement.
{"subject": "Diffusion of S along the coherent interface of Ir(111) with Ru(0001)", "series": ["Solutes and the host's own atoms diffusing along the coherent interface of Ir(111) with Ru(0001), in which the moving element changes", "Diffusion of S along interfaces of Ir (fcc), in which the liner or cap changes"], "method": "Plane-wave PAW r²SCAN, at a cutoff of 570 eV, with no spin–orbit coupling, zero-point energy, tunnelling or entropy. The periodic cell has 120 sites and one defect, 9.4 Å from its images. Its size is fixed, as are the atoms at its second interface, 13.3 Å away through the Ir and 8.5 Å on the other side. The perfect crystal's cell has 108 sites, and meshes that are about as dense. A learned potential proposed the defect's forms and the hops between them, some of several atoms at once, from 4.5 Å into the Ir, where heights are negative, to 1.0 Å beyond the interface. The guest wasn't tried on the sites of the Ru or inside that, where it may lie lower. An optimiser of ours then relaxed on r²SCAN's forces the forms that might be lowest, and the forms and saddles of the lowest routes, aiming at 0.03 eV/Å, on 6 k-points and with a Gaussian smearing of 0.25 eV. Those runs had no spin. It passed by those of the host's hops that the potential, corrected by the case's DFT results, put about 0.3 eV or more under their route's top. Hops in which atoms pass from site to site in a ring round the cell were left out. Each relaxed hop was traced from end to end, in steps that move no atom by more than about 1 Å, so a short one may have no points but its ends and its top. No frequencies were calculated. Each energy is a single point on 36 k-points, with a search for lower electronic states, extrapolated from a smearing of 0.15 eV. There the program solves a few k-points and interpolates to the rest, and the search's trials take a coarser mesh. The other methods are such single points on r²SCAN's deciding structures, on 36 k-points, scaled to their own volume of Ir: PBEsol (360 eV, lengths × 0.9959) and RPBE (360 eV, lengths × 1.011). Lengths, charges and moments are r²SCAN's. A route is a chain of hops that carries S on without end, at least partly along the named direction, and its migration barrier is its highest point over that defect's lowest form. A guest and its vacancy or extra atom travel together, within about half the cell's width, so routes on which they part are left out. Each activation energy counts from the lowest state in its own cell, so where the interface binds the mover it can have a higher one than the crystal and still carry more. An activation energy adds the cost of forming that defect from the lowest state of S in the same cell, with the host's atoms taken from or given to the perfect crystal.", "known_errors": "In random cases without a gap, a second search, twice as hard and on another potential, changed the easiest direction's value by 0.03 eV on average (2% of the mean value), and by over 0.1 eV in 4 of 32, and the other direction's by 0.02 eV on average (1% of the mean value), and by over 0.1 eV in 3 of 32. In tests, mostly of metals' grain boundaries, a new search in a cell of about twice the area changed the easiest direction's value by 0.15 eV on average (8% of the mean value), and by over 0.1 eV in 7 of 12, and the other direction's by 0.13 eV on average (6% of the mean value), and by over 0.1 eV in 3 of 11. One ordered boundary or interface at 0 K isn't a real one, which is more disordered and has many routes.", "lab_check": "This sort missed its lab check, of activation energies along wires' interfaces. Differences between liners or caps were off by 0.39 eV, or 128% of their measured size. Real liners and caps are often amorphous, and ours are crystals.", "clean_interface": {"method": "r²SCAN", "surface_cells_of_wire_and_partner": [1, 1], "angle_between_their_shortest_lattice_vectors_deg": 0.0, "wire_strain_percent": 0, "partner_principal_strains_percent": [0.5, 0.5], "wire_thickness_A": 13.3, "partner_thickness_A": 8.5, "wire_atoms_in_a_full_layer": 12, "wire_atoms_added_at_the_interface": 0, "wires_outer_layers": [{"atoms": 12, "spacing_from_the_partners_first_layer_A": 2.17}], "pairs_across_the_interface": {"Ir-Ru": {"shortest_A": 2.68, "within_3.44_A": {"pairs_per_nm2": 46.9, "mean_A": 2.68}}}, "work_of_separation_J_m2": 5.48, "work_of_parting_one_layer_within_the_wire_J_m2": 4.76, "found_by": "learned potentials' searches over translations and the number of the wire's atoms, with the lowest forms relaxed in r²SCAN. The orientation and termination were chosen, and the interface was kept sharp."}, "in_the_perfect_crystal": [{"defect": "S on a site", "searched": {"PET-MAD": {"starts": 5, "forms": 2}, "r²SCAN": {"forms": 2}}, "forms": [{"form": "A", "S": {"neighbours_A": {"Ir": [2.34, 2.34, 2.35, 2.35]}, "next_atom_beyond_those_A": 2.83, "Voronoi_volume_A3": 14.2, "from_the_nearest_Ir_site_A": 0.62, "Bader_charge_e": -0.19}, "over_the_lowest_form_eV": {"r²SCAN": 0.0}}, {"form": "B", "S": {"neighbours_A": {"Ir": [2.3, 2.31, 2.31]}, "next_atom_beyond_those_A": 2.79, "Voronoi_volume_A3": 14.3, "from_the_nearest_Ir_site_A": 0.58, "Bader_charge_e": -0.17}, "over_the_lowest_form_eV": {"r²SCAN": 0.07}}], "lowest_form_over_the_lowest_state_of_S_here_eV": {"r²SCAN": 0.0, "PBEsol": 0.0, "RPBE": 0.0}}, {"defect": "S in place of Ir, with one Ir vacancy", "searched": {"PET-MAD": {"starts": 20, "forms": 9, "paths": 128}, "r²SCAN": {"forms": 2, "paths": 5, "further_tops_looked_at": 1}}, "forms": [{"form": "A", "S": {"neighbours_A": {"Ir": [2.35, 2.35, 2.35, 2.35]}, "next_atom_beyond_those_A": 2.92, "Voronoi_volume_A3": 16.8, "from_the_nearest_Ir_site_A": 0.96, "Bader_charge_e": -0.24}, "emptiest_Ir_site_before_it_was_emptied": {"neighbours_A": {"Ir": [2.72, 2.72, 2.72, 2.72, 2.72, 2.72, 2.72, 2.72, 2.72, 2.72, 2.72, 2.72]}, "next_atom_beyond_those_A": 3.84, "Voronoi_volume_A3": 14.2}, "nearest_atom_to_that_site_now_A": 1.76, "S_to_that_A": 1.76, "over_the_lowest_form_eV": {"r²SCAN": 0.0}}, {"form": "B", "S": {"neighbours_A": {"Ir": [2.27, 2.27, 2.5, 2.5]}, "next_atom_beyond_those_A": 2.82, "Voronoi_volume_A3": 15.8, "from_the_nearest_Ir_site_A": 0.6, "Bader_charge_e": -0.19}, "emptiest_Ir_site_before_it_was_emptied": {"neighbours_A": {"Ir": [2.72, 2.72, 2.72, 2.72, 2.72, 2.72, 2.72, 2.72, 2.72, 2.72, 2.72, 2.72]}, "next_atom_beyond_those_A": 3.84, "Voronoi_volume_A3": 14.2}, "nearest_atom_to_that_site_now_A": 2.52, "S_to_that_A": 2.52, "over_the_lowest_form_eV": {"r²SCAN": 0.45}}], "lowest_form_over_the_lowest_state_of_S_here_eV": {"r²SCAN": 0.74, "PBEsol": 1.05, "RPBE": 0.8}, "main_hops": [{"hop": 1, "between_forms": ["B", "A"], "atoms_that_move_A": [["Ir", 2.68]], "Ir_at_the_top": {"neighbours_A": {"S": [2.28], "Ir": [2.53, 2.57, 2.59, 2.8, 2.84, 2.86]}, "next_atom_beyond_those_A": 3.28, "Voronoi_volume_A3": 17.6, "Bader_charge_e": 0.11}, "top_over_its_two_ends_eV": {"r²SCAN": [1.52, 1.97]}, "top_over_the_lowest_form_eV": {"r²SCAN": 1.97}}], "lowest_route_in_any_direction": {"hops_in_a_repeat": 7, "repeat_A": 2.72, "highest_hop": 1, "migration_barrier_eV": {"r²SCAN": 1.97, "PBEsol": 1.97, "RPBE": 1.83}}}, {"defect": "S as an interstitial, or on a site beside an interstitial Ir atom", "not_calculated": "The learned potential put this defect's forms, and any routes that it found, over 1 eV above another's."}], "at_the_interface": [{"defect": "S on a site", "searched": {"PET-MAD": {"starts": 10, "forms": 3}, "r²SCAN": {"forms": 2}}, "forms": [{"form": "A", "S": {"height_A": -0.48, "neighbours_A": {"Ru": [2.27, 2.27, 2.27]}, "next_atom_beyond_those_A": 2.81, "Voronoi_volume_A3": 14.3, "from_the_nearest_Ir_site_A": 0.6, "Bader_charge_e": -0.32}, "over_the_lowest_form_eV": {"r²SCAN": 0.0}}], "lowest_form_over_the_lowest_state_of_S_here_eV": {"r²SCAN": 0.0, "PBEsol": 0.0, "RPBE": 0.0}}, {"defect": "S in place of Ir, with one Ir vacancy", "searched": {"PET-MAD": {"starts": 44, "forms": 17, "paths": 139}, "r²SCAN": {"forms": 4, "paths": 3, "further_tops_looked_at": 6}}, "forms": [{"form": "A", "S": {"height_A": -3.31, "neighbours_A": {"Ir": [2.32, 2.33, 2.35, 2.35]}, "next_atom_beyond_those_A": 2.97, "Voronoi_volume_A3": 17.0, "from_the_nearest_Ir_site_A": 1.09, "Bader_charge_e": -0.25}, "emptiest_Ir_site_before_it_was_emptied": {"height_A": -3.34, "neighbours_A": {"Ir": [2.71, 2.71, 2.71, 2.72, 2.72, 2.72, 2.72, 2.72, 2.72, 2.74, 2.74, 2.74]}, "next_atom_beyond_those_A": 3.84, "Voronoi_volume_A3": 14.3}, "nearest_atom_to_that_site_now_A": 1.63, "S_to_that_A": 1.63, "over_the_lowest_form_eV": {"r²SCAN": 0.0}}, {"form": "B", "S": {"height_A": -3.31, "neighbours_A": {"Ir": [2.31, 2.32, 2.34, 2.34]}, "next_atom_beyond_those_A": 3.01, "Voronoi_volume_A3": 17.0, "from_the_nearest_Ir_site_A": 1.2, "Bader_charge_e": -0.25}, "emptiest_Ir_site_before_it_was_emptied": {"height_A": -3.34, "neighbours_A": {"Ir": [2.71, 2.71, 2.71, 2.72, 2.72, 2.72, 2.72, 2.72, 2.72, 2.74, 2.74, 2.74]}, "next_atom_beyond_those_A": 3.84, "Voronoi_volume_A3": 14.3}, "nearest_atom_to_that_site_now_A": 1.52, "S_to_that_A": 1.52, "over_the_lowest_form_eV": {"r²SCAN": 0.0}}], "lowest_form_over_the_lowest_state_of_S_here_eV": {"r²SCAN": 0.84, "PBEsol": 1.2, "RPBE": 0.93}, "main_hops": [{"hop": 1, "between_forms": ["A", "B"], "atoms_that_move_A": [["Ir", 2.65], ["S", 1.34]], "S_at_the_top": {"height_A": -3.76, "neighbours_A": {"Ir": [2.28, 2.31, 2.32, 2.45, 2.5, 2.75, 2.78, 2.82]}, "next_atom_beyond_those_A": 2.99, "Voronoi_volume_A3": 13.3, "Bader_charge_e": -0.25}, "top_over_its_two_ends_eV": {"r²SCAN": [1.88, 1.88]}, "top_over_the_lowest_form_eV": {"r²SCAN": 1.88}}, {"hop": 2, "between_forms": ["A", "A"], "atoms_that_move_A": [["Ir", 2.62], ["S", 1.46]], "S_at_the_top": {"height_A": -2.91, "neighbours_A": {"Ir": [2.29, 2.33, 2.35, 2.42, 2.45]}, "next_atom_beyond_those_A": 2.8, "Voronoi_volume_A3": 13.3, "Bader_charge_e": -0.27}, "top_over_its_two_ends_eV": {"r²SCAN": [1.91, 1.91]}, "top_over_the_lowest_form_eV": {"r²SCAN": 1.91}}], "lowest_route_along_[-101]": {"hops_in_a_repeat": 3, "repeat_A": {"[-101]": 2.72, "[1-21]": 0.0}, "highest_hop": 2, "migration_barrier_eV": {"r²SCAN": 1.91, "PBEsol": 1.87, "RPBE": 1.75}}, "lowest_route_along_[1-21]": {"hops_in_a_repeat": 3, "repeat_A": {"[-101]": 1.36, "[1-21]": 2.35}, "highest_hop": 2, "migration_barrier_eV": {"r²SCAN": 1.91, "PBEsol": 1.87, "RPBE": 1.75}}}, {"defect": "S as an interstitial, or on a site beside an interstitial Ir atom", "searched": {"PET-MAD": {"starts": 82, "forms": 13, "paths": 108}, "r²SCAN": {"forms": 3, "paths": 1}}, "forms": [{"form": "A", "S": {"height_A": 0.03, "neighbours_A": {"Ru": [2.13, 2.13, 2.13], "Ir": [2.18, 2.18, 2.18]}, "next_atom_beyond_those_A": 3.33, "Voronoi_volume_A3": 10.0, "from_the_nearest_Ir_site_A": 1.92, "Bader_charge_e": -0.36}, "over_the_lowest_form_eV": {"r²SCAN": 0.0}}, {"form": "B", "S": {"height_A": -2.16, "neighbours_A": {"Ir": [2.17, 2.17, 2.17, 2.18, 2.18, 2.18]}, "next_atom_beyond_those_A": 3.29, "Voronoi_volume_A3": 10.2, "from_the_nearest_Ir_site_A": 1.9, "Bader_charge_e": -0.23}, "over_the_lowest_form_eV": {"r²SCAN": 0.06}}, {"form": "C", "S": {"height_A": 0.56, "neighbours_A": {"Ru": [2.06, 2.06, 2.06], "Ir": [2.08]}, "next_atom_beyond_those_A": 2.63, "Voronoi_volume_A3": 11.6, "from_the_nearest_Ir_site_A": 1.65, "Bader_charge_e": -0.26}, "over_the_lowest_form_eV": {"r²SCAN": 0.14}}], "lowest_form_over_the_lowest_state_of_S_here_eV": {"r²SCAN": 2.01, "PBEsol": 2.15, "RPBE": 1.96}, "main_hops": [{"hop": 1, "between_forms": ["C", "A"], "atoms_that_move_A": [["S", 1.66]], "S_at_the_top": {"height_A": 0.34, "neighbours_A": {"Ru": [2.02, 2.02], "Ir": [2.05]}, "next_atom_beyond_those_A": 2.4, "Voronoi_volume_A3": 10.9, "Bader_charge_e": -0.34}, "top_over_its_two_ends_eV": {"r²SCAN": [0.84, 0.98]}, "top_over_the_lowest_form_eV": {"r²SCAN": 0.98}}], "lowest_route_along_[-101]": {"hops_in_a_repeat": 2, "repeat_A": {"[-101]": 1.36, "[1-21]": 2.35}, "highest_hop": 1, "migration_barrier_eV": {"r²SCAN": 0.98, "PBEsol": 1.04, "RPBE": 0.93}}, "lowest_route_along_[1-21]": {"hops_in_a_repeat": 2, "repeat_A": {"[-101]": 1.36, "[1-21]": 2.35}, "highest_hop": 1, "migration_barrier_eV": {"r²SCAN": 0.98, "PBEsol": 1.04, "RPBE": 0.93}}}], "result": {"in the perfect crystal": {"carried_in_r²SCAN_by": "S in place of Ir, with one Ir vacancy", "activation_energy_eV": {"r²SCAN": 2.72, "PBEsol": 3.02, "RPBE": 2.62}}, "along [-101]": {"carried_in_r²SCAN_by": "S in place of Ir, with one Ir vacancy", "activation_energy_eV": {"r²SCAN": 2.75, "PBEsol": 3.07, "RPBE": 2.68}}, "along [1-21]": {"carried_in_r²SCAN_by": "S in place of Ir, with one Ir vacancy", "activation_energy_eV": {"r²SCAN": 2.75, "PBEsol": 3.07, "RPBE": 2.68}}, "segregation_energy_eV_negative_if_bound": {"r²SCAN": -0.24, "PBEsol": -0.25, "RPBE": -0.24}, "easiest_top_over_the_lowest_state_in_the_perfect_crystal_eV": {"r²SCAN": 2.52, "PBEsol": 2.82, "RPBE": 2.44}, "easiest_direction_less_the_perfect_crystal_eV": {"r²SCAN": 0.04, "PBEsol": 0.05, "RPBE": 0.06}, "agreement": "In RPBE the activation energy is higher along the interface. In r²SCAN and PBEsol the difference is within 0.05 eV of zero. They span 0.02 eV, or 33% of the largest.", "with_the_segregation_energy_counted": {"about": "That difference plus the segregation energy is the change in the activation energy of the flux of S, while it's dilute and in equilibrium with the perfect crystal. A strongly bound one soon fills its sites, and then gains less.", "easiest_direction_less_the_perfect_crystal_eV": {"r²SCAN": -0.2, "PBEsol": -0.19, "RPBE": -0.18}, "agreement": "The methods agree on the sign. In r²SCAN, PBEsol and RPBE that flux has a lower activation energy along the interface. They span 0.02 eV, or 10% of the largest."}, "log10_rates": {"about": "The common logarithm of (kT/h) exp(−E/kT), per second, with that activation energy as E. The prefactor is assumed, and entropies and correlation are left out, so it may be off by a few powers of ten.", "at_100_C": {"easiest direction": {"r²SCAN": -24.3, "PBEsol": -28.6, "RPBE": -23.3, "spread": 5.3}, "perfect crystal": {"r²SCAN": -23.8, "PBEsol": -27.9, "RPBE": -22.5, "spread": 5.4}}, "at_400_C": {"easiest direction": {"r²SCAN": -7.4, "PBEsol": -9.8, "RPBE": -6.9, "spread": 2.9}, "perfect crystal": {"r²SCAN": -7.2, "PBEsol": -9.5, "RPBE": -6.5, "spread": 3.0}}}}, "structures": {"of": "S in place of Ir, with one Ir vacancy, at the interface, relaxed in r²SCAN", "cell_A": [[8.1561, 4.7089, 0.0], [-8.1561, 4.7089, 0.0], [0.0, 0.0, 21.8295]], "interface_at_z_A": 10.91, "symbols": "Ru Ru Ru Ru Ru Ru Ru Ru Ru Ru Ru Ru Ir Ir Ir Ir Ir Ir Ir Ir Ir Ir Ir Ir Ru Ru Ru Ru Ru Ru Ru Ru Ru Ru Ru Ru Ru Ru Ru Ru Ru Ru Ru Ru Ru Ru Ru Ru Ru Ru Ru Ru Ru Ru Ru Ru Ru Ru Ru Ru Ir Ir Ir Ir Ir Ir Ir Ir Ir Ir Ir Ir Ir Ir Ir Ir Ir Ir Ir Ir Ir Ir Ir Ir Ir Ir Ir Ir Ir Ir Ir Ir Ir Ir Ir Ir Ir Ir Ir Ir Ir Ir Ir Ir Ir Ir Ir Ir Ir Ir Ir Ir Ir Ir Ir Ir Ir Ir S", "lowest_form_A": [[-1.36, 2.36, 18.34], [-2.72, 4.71, 18.34], [2.71, 0.0, 18.34], [1.35, 2.36, 18.34], [-0.01, 4.71, 18.34], [4.07, 2.36, 18.34], [2.71, 4.71, 18.34], [1.35, 7.06, 18.34], [6.79, 2.36, 18.34], [5.43, 4.71, 18.34], [4.07, 7.06, 18.34], [8.15, 4.71, 18.34], [-4.08, 3.92, 20.51], [-5.44, 6.28, 20.51], [-0.01, 1.57, 20.51], [-1.36, 3.92, 20.51], [-2.72, 6.28, 20.51], [1.35, 3.92, 20.51], [-0.01, 6.28, 20.51], [-1.36, 8.63, 20.51], [4.07, 3.92, 20.51], [2.71, 6.28, 20.51], [1.35, 8.63, 20.51], [5.43, 6.28, 20.51], [-4.1, 3.92, 12.01], [-1.37, 2.35, 14.11], [-4.09, 3.92, 16.23], [-5.45, 6.28, 12.0], [-2.73, 4.71, 14.11], [-5.45, 6.28, 16.23], [-0.03, 1.57, 11.99], [2.71, -0.0, 14.11], [-0.01, 1.57, 16.23], [-1.38, 3.92, 11.98], [1.35, 2.35, 14.1], [-1.37, 3.92, 16.23], [-2.74, 6.27, 11.99], [-0.02, 4.7, 14.1], [-2.73, 6.28, 16.23], [1.34, 3.92, 11.99], [4.07, 2.35, 14.11], [1.35, 3.92, 16.23], [-0.02, 6.27, 11.99], [2.7, 4.71, 14.09], [-0.01, 6.28, 16.22], [-1.38, 8.62, 11.99], [1.34, 7.06, 14.1], [-1.37, 8.63, 16.23], [4.06, 3.9, 11.98], [6.78, 2.35, 14.1], [4.07, 3.92, 16.23], [2.71, 6.28, 11.99], [5.42, 4.71, 14.1], [2.71, 6.28, 16.23], [1.35, 8.63, 11.99], [4.07, 7.06, 14.11], [1.35, 8.63, 16.23], [5.42, 6.27, 12.0], [8.14, 4.7, 14.09], [5.43, 6.27, 16.23], [-2.72, 3.14, 0.93], [-1.36, 2.36, 3.15], [-4.04, 3.96, 5.39], [-1.36, 2.34, 9.82], [-4.08, 5.5, 0.93], [-2.72, 4.71, 3.14], [-5.43, 6.28, 5.38], [-2.77, 4.7, 9.82], [1.36, 0.78, 0.94], [2.72, 0.0, 3.15], [-0.01, 1.59, 5.38], [1.38, 0.8, 7.58], [2.68, -0.01, 9.85], [0.0, 3.14, 0.94], [1.36, 2.36, 3.15], [-1.33, 3.92, 5.34], [-0.01, 3.12, 7.57], [1.36, 2.34, 9.81], [-1.36, 5.5, 0.93], [0.0, 4.72, 3.14], [-2.72, 6.3, 5.35], [-1.42, 5.48, 7.53], [-0.02, 4.68, 9.81], [2.72, 3.14, 0.93], [4.08, 2.35, 3.15], [1.36, 3.93, 5.37], [2.73, 3.11, 7.58], [4.06, 2.36, 9.81], [1.36, 5.49, 0.94], [2.73, 4.71, 3.15], [0.01, 6.29, 5.37], [1.34, 5.51, 7.58], [2.7, 4.7, 9.82], [-0.0, 7.85, 0.94], [1.37, 7.07, 3.16], [-1.35, 8.64, 5.37], [-0.0, 7.84, 7.58], [1.33, 7.06, 9.82], [5.43, 3.15, 0.94], [6.8, 2.36, 3.14], [4.08, 3.91, 5.38], [5.41, 3.13, 7.57], [6.76, 2.35, 9.81], [4.07, 5.5, 0.94], [5.44, 4.71, 3.15], [2.74, 6.28, 5.38], [4.09, 5.49, 7.58], [5.42, 4.72, 9.81], [2.72, 7.85, 0.93], [4.08, 7.07, 3.16], [1.37, 8.65, 5.38], [2.74, 7.88, 7.61], [4.05, 7.03, 9.85], [6.8, 5.5, 0.93], [8.16, 4.72, 3.16], [5.44, 6.27, 5.37], [6.78, 5.51, 7.58], [8.14, 4.69, 9.82], [-3.28, 4.08, 7.61]], "top_of_the_easiest_route_A": [[-1.36, 2.36, 18.34], [-2.72, 4.71, 18.34], [2.71, 0.0, 18.34], [1.35, 2.36, 18.34], [-0.01, 4.71, 18.34], [4.07, 2.36, 18.34], [2.71, 4.71, 18.34], [1.35, 7.06, 18.34], [6.79, 2.36, 18.34], [5.43, 4.71, 18.34], [4.07, 7.06, 18.34], [8.15, 4.71, 18.34], [-4.08, 3.92, 20.51], [-5.44, 6.28, 20.51], [-0.01, 1.57, 20.51], [-1.36, 3.92, 20.51], [-2.72, 6.28, 20.51], [1.35, 3.92, 20.51], [-0.01, 6.28, 20.51], [-1.36, 8.63, 20.51], [4.07, 3.92, 20.51], [2.71, 6.28, 20.51], [1.35, 8.63, 20.51], [5.43, 6.28, 20.51], [-4.09, 3.92, 12.03], [-1.36, 2.35, 14.11], [-4.08, 3.92, 16.23], [-5.44, 6.28, 12.0], [-2.72, 4.7, 14.12], [-5.45, 6.28, 16.23], [0.0, 1.56, 12.01], [2.71, 0.0, 14.11], [-0.0, 1.56, 16.23], [-1.34, 3.91, 12.03], [1.36, 2.35, 14.1], [-1.36, 3.92, 16.23], [-2.72, 6.29, 12.03], [0.0, 4.71, 14.11], [-2.72, 6.28, 16.23], [1.35, 3.92, 11.98], [4.08, 2.35, 14.11], [1.36, 3.92, 16.23], [0.0, 6.28, 12.0], [2.72, 4.7, 14.1], [-0.0, 6.28, 16.23], [-1.36, 8.62, 11.98], [1.36, 7.06, 14.1], [-1.36, 8.63, 16.23], [4.08, 3.91, 11.98], [6.8, 2.35, 14.11], [4.07, 3.92, 16.23], [2.7, 6.27, 12.01], [5.44, 4.7, 14.1], [2.71, 6.28, 16.23], [1.37, 8.63, 11.98], [4.07, 7.06, 14.11], [1.35, 8.63, 16.23], [5.44, 6.27, 12.01], [8.15, 4.7, 14.1], [5.43, 6.28, 16.23], [-2.72, 3.14, 0.92], [-1.37, 2.37, 3.15], [-4.11, 3.93, 5.28], [-1.32, 2.38, 9.84], [-4.09, 5.5, 0.92], [-2.73, 4.72, 3.12], [-5.45, 6.29, 5.37], [-2.7, 4.75, 9.97], [1.35, 0.79, 0.94], [2.71, 0.01, 3.13], [-0.03, 1.6, 5.37], [1.37, 0.8, 7.57], [2.73, 0.01, 9.81], [0.0, 3.14, 0.94], [1.35, 2.37, 3.15], [-1.4, 3.98, 5.4], [0.03, 3.19, 7.56], [1.38, 2.35, 9.82], [-1.36, 5.5, 0.92], [-0.02, 4.72, 3.16], [-2.73, 6.3, 5.32], [-3.17, 4.94, 7.47], [0.01, 4.72, 9.8], [2.71, 3.14, 0.94], [4.07, 2.36, 3.15], [1.33, 3.95, 5.38], [2.72, 3.1, 7.58], [4.1, 2.35, 9.81], [1.35, 5.49, 0.94], [2.71, 4.72, 3.15], [-0.01, 6.29, 5.37], [1.35, 5.51, 7.57], [2.72, 4.7, 9.82], [-0.01, 7.85, 0.93], [1.35, 7.07, 3.15], [-1.37, 8.62, 5.38], [-0.01, 7.81, 7.58], [1.34, 7.05, 9.81], [5.43, 3.15, 0.94], [6.8, 2.36, 3.14], [4.06, 3.92, 5.39], [5.44, 2.97, 7.58], [6.79, 2.35, 9.81], [4.07, 5.49, 0.92], [5.43, 4.7, 3.14], [2.71, 6.3, 5.36], [4.09, 5.51, 7.56], [5.44, 4.68, 9.82], [2.7, 7.85, 0.93], [4.08, 7.06, 3.12], [1.35, 8.66, 5.37], [2.72, 7.94, 7.56], [4.05, 7.07, 9.86], [6.79, 5.5, 0.94], [8.14, 4.72, 3.15], [5.42, 6.28, 5.31], [6.81, 5.47, 7.56], [8.17, 4.7, 9.83], [-2.71, 2.76, 8.01]]}, "run_times": ["search for forms and paths on the learned potential PET-MAD, 23 runs (107 to 121 atoms): 2 to 1,494 s each on 8 vCPUs (AMD EPYC, Intel Xeon).", "search for forms and paths on the learned potential PET-MAD, 2 runs (119 to 121 atoms): 956 to 1,086 s each on 16 vCPUs (Intel Xeon).", "force constants on the learned potential PET-MAD, from which DFT's optimiser starts, 8 runs (119 to 121 atoms): 35 to 64 s each on 8 vCPUs (Intel Xeon).", "r²SCAN relaxations of forms, paths and saddles in the DFT code, 12 runs (119 to 121 atoms): 14 to 178 s each on one H100.", "r²SCAN single point, with a search for lower electronic states, in the DFT code, 11 runs (108 to 121 atoms): 40 to 61 s each on one H100.", "PBEsol stresses of the perfect crystal, for its lattice, in the DFT code (1 atoms): 5 s on 16 vCPUs (AMD EPYC).", "PBEsol single point, with a search for lower electronic states, in the DFT code, 7 runs (119 to 121 atoms): 22 to 28 s each on one H100.", "RPBE stresses of the perfect crystal, for its lattice, in the DFT code (1 atoms): 5 s on 16 vCPUs (AMD EPYC).", "RPBE single point, with a search for lower electronic states, in the DFT code, 7 runs (119 to 121 atoms): 22 to 34 s each on one H100.", "r²SCAN single point, with a search for lower electronic states, in the DFT code, 2 runs (108 to 120 atoms): 49 to 50 s each on one H200.", "PBEsol single point, with a search for lower electronic states, in the DFT code (120 atoms): 23 s on one H200.", "RPBE single point, with a search for lower electronic states, in the DFT code (120 atoms): 27 s on one H200.", "r²SCAN relaxations of forms, paths and saddles in the DFT code, 10 runs (107 to 108 atoms): 375 to 4,251 s each on 8 vCPUs (AMD EPYC, Intel Xeon).", "PBEsol single point, with a search for lower electronic states, in the DFT code, 4 runs (107 to 108 atoms): 204 to 239 s each on 8 vCPUs (AMD EPYC, AMD EPYC 9755).", "RPBE single point, with a search for lower electronic states, in the DFT code, 4 runs (107 to 108 atoms): 209 to 411 s each on 8 vCPUs (AMD EPYC, AMD EPYC 9755).", "r²SCAN single point, with a search for lower electronic states, in the DFT code, 3 runs (107 atoms): 384 to 700 s each on 16 vCPUs (AMD EPYC, AMD EPYC 9755)."]}